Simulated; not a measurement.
{"material": "Pm-3m Mg₃NF₃(100) on Pm-3m CsHgF₃(100)", "family": "junctions of semiconductors and insulators", "design": {"substrate": "CsHgF3", "film": "Mg3NF3", "fit": 1}, "method": "One abrupt interface between two stoichiometric slabs in vacuum, at 0 K, with the film strained to the substrate. Indices are on the axes of each space group's standard setting. Each crystal was relaxed beforehand in r²SCAN+rVV10 in VASP. The learned potential PET-MAD ranked its faces and endings, and with D3 chose the arrangement, and but for magnetic metals and some other magnets set the film's thinning and inner displacements and each slab's far face, which DFT holds as they are. r²SCAN+rVV10 in our DFT code (PAW, 480 eV, dipole correction) relaxed up to 6 Å on each side of the interface, and the same atoms of each slab alone, for up to three pairs of endings. The values are those of the pair with the highest work of separation less the cost of its two cuts, which is the potential's less what the bare slabs gain in DFT. Band edges are those of the unstrained bulk crystals in HSE06, plus any spin–orbit shift from r²SCAN in VASP, lined up by the atoms' potentials in each slab's middle, and followed to the interface along any field there.", "check_against_measurements": {"summary": "The valence offsets were compared with published measurements on 103 pairs, whatever face was measured, and the conduction offsets on 40, many of them derived from measured gaps. They were 0.91 and 0.93 eV off (root mean square). Half of the valence offsets were within 0.38 eV, but 19 missed by over 1 eV, and the worst by 3.9 eV. Sorted afterwards, those with a face that is said to be made neutral by a partly filled plane, or with a warning of a field, did no better than predicting no change, and those with a gap of over 6 eV were about 1.2 eV off. The work and the dipole are unchecked. About a fifth of the library was added after this comparison: most of its magnets, ordered alloys and semimetals, every crystal of over 24 atoms, and those with Pr, Nd or a noble gas.", "properties": {"valence offset": {"bar": "missed, with a mean error in a change of 0.92 eV, against a bar of 0.35 and 1.76 for predicting no change", "least_change_taken_as_resolved": "0.95 eV"}, "conduction offset": {"bar": "missed, with a mean error in a change of 0.70 eV, against a bar of 0.35 and 1.42 for predicting no change", "least_change_taken_as_resolved": "0.95 eV"}}}, "warnings": ["Nothing tests how far the two crystals would react in time, or whether this interface could be grown. Other faces, endings or oxygen contents can give very different values."], "caution": "Some of these results are doubtful; see the notes after them.", "substrate": {"formula": "CsHgF3", "space_group": "Pm-3m", "lattice_lengths_A": [4.573, 4.573, 4.573], "face": "(100)", "cells_in_the_ending": 1, "outer_planes_before_relaxing": "HgF₂, CsF at 2.3 Å", "on_the_relaxed_bare_face": "each element's outermost atom lies at a depth of 0.0 Å for Hg, 0.0 Å for F and 2.4 Å for Cs", "hse06_gap_eV": 2.33, "r2scan_rvv10_gap_without_spin_orbit_coupling_eV": 1.19, "spin_orbit_coupling_included": true, "bare_ionisation_energy_eV": 6.82, "bare_electron_affinity_eV": 4.48}, "film": {"formula": "Mg3NF3", "space_group": "Pm-3m", "lattice_lengths_A": [4.181, 4.181, 4.181], "face": "(100)", "cells_in_the_ending": 1, "outer_planes_before_relaxing": "Mg₂NF, MgF₂ at 2.1 Å", "on_the_relaxed_bare_face": "each element's outermost atom lies at a depth of 0.0 Å for F, 0.3 Å for Mg and 0.3 Å for N", "note": "The lattice lengths are the unstrained crystal's, and the bare levels the strained film's.", "hse06_gap_eV": 5.48, "r2scan_rvv10_gap_without_spin_orbit_coupling_eV": 4.52, "spin_orbit_coupling_included": false, "bare_ionisation_energy_eV": 5.76, "bare_electron_affinity_eV": 0.28}, "fit": "5 cells of Mg₃NF₃(100) on 4 of CsHgF₃(100), with [02-1] along [010], in 83.6 Å² and 275 atoms; the film is strained by −2.2% and −2.2% in the plane and +1.4% along its normal", "values": {"valence_offset_eV": 1.34, "conduction_offset_eV": 4.49, "work_of_separation_J_per_m2": 1.37, "shortest_distance_across_A": 1.95, "interface_dipole_eV": 0.29, "alignment": "staggered (type II), with the lower conduction edge in CsHgF₃ and the higher valence edge in Mg₃NF₃"}, "standard_errors": {"valence_offset_eV": 0.2, "conduction_offset_eV": 0.2, "interface_dipole_eV": 0.2}, "definitions": {"valence_offset_eV": "The film's valence edge less the substrate's.", "conduction_offset_eV": "The film's conduction edge less the substrate's.", "work_of_separation_J_per_m2": "The energy to part the interface into two relaxed slabs, with the film still strained.", "shortest_distance_across_A": "The shortest distance between an atom of the substrate and one of the film.", "interface_dipole_eV": "How far joining raises the film's levels against the substrate's, from where a common vacuum level puts them.", "standard_errors": "Rough allowances for tied endings, a field in a slab, charge in r²SCAN's bands or a semimetal's gap on the k-mesh. They aren't statistical, and leave out the method's own error."}, "search": ["the learned potential PET-MAD, with D3's dispersion, relaxed 32 placings of 4 pairs of endings, and has a work of separation of 1.54 J/m² for this one", "CsHgF₃ ends, before relaxing and in one cell of its face, in HgF₂, CsF at 2.3 Å", "Mg₃NF₃ ends, before relaxing and in one cell of its face, in Mg₂NF, MgF₂ at 2.1 Å"], "other_endings": ["in the same DFT with Mg₃NF₃ ending in MgF₂, Mg₂NF at 2.1 Å, which ranks 0.60 J/m² behind: valence offset +1.66 eV, conduction offset +4.81 eV, dipole +0.24 eV and work of separation 0.77 J/m², with a bare ionisation energy of 5.40 eV for Mg₃NF₃ and Mg–F nearest across (its joined cell's furthest atom, of F, moved 1.47 Å; less sure, for charge in r²SCAN's own bands, a rearranged joined cell and the start of a reaction or of mixing)", "in the same DFT with CsHgF₃ ending in CsF, HgF₂ at 2.3 Å and Mg₃NF₃ ending in MgF₂, Mg₂NF at 2.1 Å, which ranks 1.03 J/m² behind: valence offset +1.77 eV, conduction offset +4.93 eV, dipole +1.20 eV and work of separation 0.41 J/m², with a bare ionisation energy of 5.97 eV for CsHgF₃, a bare ionisation energy of 5.40 eV for Mg₃NF₃ and Mg–F nearest across (its joined cell's furthest atom, of F, moved 0.81 Å; less sure, for a field in a slab and charge in r²SCAN's own bands)"], "bonding": "shortest distance across 1.95 Å (Mg–F, the film's atom first); contacts within 1.17 times their covalent radii and 0.7 Å of both atoms' shortest: Mg–F 9.6 per nm² at 1.95–2.11 Å, N–Hg 4.8 per nm² at 2.16–2.36 Å, Mg–Hg 3.6 per nm² at 2.76–2.84 Å", "structure": {"cell_A": [[9.145, 0.0, 0.0], [0.0, 9.145, 0.0], [0.0, 0.0, 56.0]], "symbols": "Cs F Hg F F Cs F Hg F F Cs F Hg F F Cs F Hg F F Cs F Hg F F Cs F Hg F F Cs F Hg F F Cs F Hg F F Cs F Hg F F Cs F Hg F F Cs F Hg F F Cs F Hg F F Cs F Hg F F Cs F Hg F F Cs F Hg F F Cs F Hg F F Cs F Hg F F Cs F Hg F F Cs F Hg F F Cs F Hg F F Mg F F Mg Mg N F Mg F F Mg Mg N F Mg F F Mg Mg N F Mg F F Mg Mg N F Mg F F Mg Mg N F Mg F F Mg Mg N F Mg F F Mg Mg N F Mg F F Mg Mg N F Mg F F Mg Mg N F Mg F F Mg Mg N F Mg F F Mg Mg N F Mg F F Mg Mg N F Mg F F Mg Mg N F Mg F F Mg Mg N F Mg F F Mg Mg N F Mg F F Mg Mg N F Mg F F Mg Mg N F Mg F F Mg Mg N F Mg F F Mg Mg N F Mg F F Mg Mg N F Mg F F Mg Mg N F Mg F F Mg Mg N F Mg F F Mg Mg N F Mg F F Mg Mg N F Mg F F Mg Mg N F", "substrate_atoms": 100, "positions_from_the_learned_potential_A": [[9.14, 9.14, 7.24], [2.28, 2.29, 7.03], [2.28, 2.29, 9.28], [9.14, 2.27, 9.33], [2.28, 0.0, 9.33], [9.14, 9.14, 11.62], [2.28, 2.28, 11.57], [2.29, 2.29, 13.85], [0.0, 2.29, 13.85], [2.29, 0.0, 13.85], [0.0, 0.0, 16.14], [2.29, 2.29, 16.14], [2.29, 2.29, 18.43], [0.0, 2.29, 18.43], [2.29, 0.0, 18.43], [0.0, 0.0, 20.71], [2.29, 2.29, 20.71], [2.29, 2.29, 23.0], [0.0, 2.29, 23.0], [2.29, 0.0, 23.0], [9.11, 8.97, 25.3], [2.25, 1.88, 25.45], [2.68, 1.59, 27.53], [0.29, 3.82, 27.61], [1.29, 8.7, 28.01], [9.14, 4.57, 7.24], [2.28, 6.86, 7.03], [2.28, 6.86, 9.28], [9.14, 6.85, 9.33], [2.28, 4.57, 9.33], [9.14, 4.57, 11.62], [2.28, 6.86, 11.57], [2.29, 6.86, 13.85], [0.0, 6.86, 13.85], [2.29, 4.57, 13.85], [0.0, 4.57, 16.14], [2.29, 6.86, 16.14], [2.29, 6.86, 18.43], [0.0, 6.86, 18.43], [2.29, 4.57, 18.43], [0.0, 4.57, 20.71], [2.29, 6.86, 20.71], [2.29, 6.86, 23.0], [0.0, 6.86, 23.0], [2.29, 4.57, 23.0], [9.06, 4.67, 24.96], [2.3, 6.51, 25.53], [1.99, 6.0, 27.56], [8.64, 6.66, 27.49], [3.11, 3.93, 27.73], [4.57, 9.14, 7.24], [6.85, 2.29, 7.03], [6.86, 2.29, 9.28], [4.57, 2.27, 9.33], [6.85, 0.0, 9.33], [4.57, 9.14, 11.62], [6.86, 2.28, 11.57], [6.86, 2.29, 13.85], [4.57, 2.29, 13.85], [6.86, 0.0, 13.85], [4.57, 0.0, 16.14], [6.86, 2.29, 16.14], [6.86, 2.29, 18.43], [4.57, 2.29, 18.43], [6.86, 0.0, 18.43], [4.57, 0.0, 20.71], [6.86, 2.29, 20.71], [6.86, 2.29, 23.0], [4.57, 2.29, 23.0], [6.86, 0.0, 23.0], [4.68, 0.08, 24.97], [7.14, 2.48, 25.39], [7.25, 2.74, 27.54], [5.02, 2.11, 27.49], [7.09, 0.25, 27.27], [4.57, 4.57, 7.24], [6.85, 6.86, 7.03], [6.86, 6.86, 9.28], [4.57, 6.85, 9.33], [6.85, 4.57, 9.33], [4.57, 4.57, 11.62], [6.86, 6.86, 11.57], [6.86, 6.86, 13.85], [4.57, 6.86, 13.85], [6.86, 4.57, 13.85], [4.57, 4.57, 16.14], [6.86, 6.86, 16.14], [6.86, 6.86, 18.43], [4.57, 6.86, 18.43], [6.86, 4.57, 18.43], [4.57, 4.57, 20.71], [6.86, 6.86, 20.71], [6.86, 6.86, 23.0], [4.57, 6.86, 23.0], [6.86, 4.57, 23.0], [4.6, 4.47, 25.17], [6.55, 6.93, 25.35], [6.17, 7.38, 27.59], [3.95, 8.46, 27.59], [5.95, 5.07, 27.65], [5.14, 7.16, 48.9], [4.23, 8.99, 48.97], [6.97, 8.08, 48.97], [6.97, 8.08, 46.85], [4.23, 8.99, 46.85], [5.14, 7.16, 46.82], [6.06, 0.76, 46.81], [5.15, 7.16, 44.71], [4.23, 8.99, 44.71], [6.97, 8.08, 44.71], [6.98, 8.08, 42.59], [4.23, 8.99, 42.59], [5.15, 7.16, 42.59], [6.06, 0.76, 42.59], [5.15, 7.16, 40.47], [4.23, 8.99, 40.47], [6.98, 8.08, 40.47], [6.98, 8.08, 38.35], [4.23, 8.99, 38.35], [5.15, 7.16, 38.35], [6.06, 0.76, 38.35], [5.15, 7.16, 36.23], [4.23, 8.99, 36.23], [6.98, 8.08, 36.23], [6.97, 8.08, 34.14], [4.23, 9.0, 34.06], [5.14, 7.15, 34.12], [6.06, 0.76, 34.14], [5.14, 7.16, 32.0], [4.29, 9.01, 32.02], [6.95, 8.03, 32.12], [6.97, 8.12, 30.15], [4.22, 8.94, 29.45], [5.23, 7.14, 29.8], [5.96, 0.76, 29.9], [6.97, 3.5, 48.9], [6.06, 5.33, 48.97], [8.8, 4.42, 48.97], [8.8, 4.42, 46.85], [6.06, 5.33, 46.85], [6.97, 3.5, 46.82], [7.89, 6.25, 46.81], [6.98, 3.5, 44.71], [6.06, 5.33, 44.71], [8.8, 4.42, 44.71], [8.81, 4.42, 42.59], [6.06, 5.33, 42.59], [6.98, 3.5, 42.59], [7.89, 6.25, 42.59], [6.98, 3.5, 40.47], [6.06, 5.33, 40.47], [8.81, 4.42, 40.47], [8.81, 4.42, 38.35], [6.06, 5.33, 38.35], [6.98, 3.5, 38.35], [7.89, 6.25, 38.35], [6.98, 3.5, 36.23], [6.06, 5.33, 36.23], [8.81, 4.42, 36.23], [8.8, 4.42, 34.06], [6.06, 5.33, 34.08], [6.97, 3.51, 34.1], [7.88, 6.25, 34.17], [6.96, 3.53, 31.93], [6.06, 5.31, 31.95], [8.79, 4.42, 31.96], [8.84, 4.45, 29.35], [6.06, 5.26, 29.59], [7.01, 3.39, 29.66], [7.86, 6.14, 29.9], [1.49, 5.33, 48.9], [0.57, 7.16, 48.97], [3.31, 6.25, 48.97], [3.32, 6.25, 46.85], [0.57, 7.16, 46.85], [1.49, 5.33, 46.82], [2.4, 8.08, 46.81], [1.49, 5.33, 44.71], [0.57, 7.16, 44.71], [3.32, 6.25, 44.71], [3.32, 6.25, 42.59], [0.58, 7.16, 42.59], [1.49, 5.33, 42.59], [2.4, 8.08, 42.59], [1.49, 5.33, 40.47], [0.58, 7.16, 40.47], [3.32, 6.25, 40.47], [3.32, 6.25, 38.35], [0.58, 7.16, 38.35], [1.49, 5.33, 38.35], [2.4, 8.08, 38.35], [1.49, 5.33, 36.23], [0.58, 7.16, 36.23], [3.32, 6.25, 36.23], [3.31, 6.24, 34.1], [0.58, 7.15, 34.14], [1.49, 5.32, 34.11], [2.41, 8.08, 34.14], [1.39, 5.38, 31.91], [0.59, 7.12, 32.16], [3.33, 6.22, 31.98], [3.36, 6.32, 29.98], [0.28, 7.37, 29.11], [1.51, 5.52, 29.62], [2.57, 8.1, 30.16], [3.31, 1.67, 48.9], [2.4, 3.5, 48.97], [5.14, 2.59, 48.97], [5.14, 2.59, 46.85], [2.4, 3.5, 46.85], [3.32, 1.67, 46.82], [4.23, 4.42, 46.81], [3.32, 1.67, 44.71], [2.4, 3.5, 44.71], [5.15, 2.59, 44.71], [5.15, 2.59, 42.59], [2.4, 3.5, 42.59], [3.32, 1.67, 42.59], [4.23, 4.42, 42.59], [3.32, 1.67, 40.47], [2.4, 3.5, 40.47], [5.15, 2.59, 40.47], [5.15, 2.59, 38.35], [2.4, 3.5, 38.35], [3.32, 1.67, 38.35], [4.23, 4.42, 38.35], [3.32, 1.67, 36.23], [2.4, 3.5, 36.23], [5.15, 2.59, 36.23], [5.15, 2.59, 34.04], [2.4, 3.51, 34.02], [3.32, 1.69, 34.09], [4.23, 4.42, 34.09], [3.34, 1.68, 31.88], [2.38, 3.56, 31.86], [5.14, 2.6, 31.94], [5.07, 2.55, 29.4], [2.4, 3.58, 29.57], [3.21, 1.64, 29.66], [4.26, 4.4, 29.97], [8.8, 8.99, 48.9], [7.89, 1.67, 48.97], [1.48, 0.76, 48.97], [1.49, 0.76, 46.85], [7.89, 1.67, 46.85], [8.8, 8.99, 46.82], [0.57, 2.59, 46.81], [8.8, 8.99, 44.71], [7.89, 1.67, 44.71], [1.49, 0.76, 44.71], [1.49, 0.76, 42.59], [7.89, 1.67, 42.59], [8.81, 8.99, 42.59], [0.58, 2.59, 42.59], [8.81, 8.99, 40.47], [7.89, 1.67, 40.47], [1.49, 0.76, 40.47], [1.49, 0.76, 38.35], [7.89, 1.67, 38.35], [8.81, 8.99, 38.35], [0.58, 2.59, 38.35], [8.81, 8.99, 36.23], [7.89, 1.67, 36.23], [1.49, 0.76, 36.23], [1.5, 0.77, 34.09], [7.89, 1.68, 34.09], [8.81, 8.99, 34.14], [0.57, 2.59, 34.1], [8.9, 8.89, 32.06], [7.85, 1.72, 32.04], [1.53, 0.78, 32.02], [1.43, 0.57, 29.86], [7.93, 1.61, 30.04], [8.73, 8.96, 30.09], [0.59, 2.62, 29.91]], "relaxed_positions_A": [[9.14, 9.14, 7.24], [2.28, 2.29, 7.03], [2.28, 2.29, 9.28], [9.14, 2.27, 9.33], [2.28, 0.0, 9.33], [9.14, 9.14, 11.62], [2.28, 2.28, 11.57], [2.29, 2.29, 13.85], [0.0, 2.29, 13.85], [2.29, 0.0, 13.85], [0.0, 0.0, 16.14], [2.29, 2.29, 16.14], [2.29, 2.29, 18.43], [0.0, 2.29, 18.43], [2.29, 0.0, 18.43], [0.0, 0.0, 20.71], [2.29, 2.29, 20.71], [2.29, 2.29, 23.0], [0.0, 2.29, 23.0], [2.29, 0.0, 23.0], [9.15, 8.97, 25.32], [2.27, 1.93, 25.38], [2.69, 1.59, 27.49], [0.23, 3.84, 27.61], [1.26, 8.76, 27.99], [9.14, 4.57, 7.24], [2.28, 6.86, 7.03], [2.28, 6.86, 9.28], [9.14, 6.85, 9.33], [2.28, 4.57, 9.33], [9.14, 4.57, 11.62], [2.28, 6.86, 11.57], [2.29, 6.86, 13.85], [0.0, 6.86, 13.85], [2.29, 4.57, 13.85], [0.0, 4.57, 16.14], [2.29, 6.86, 16.14], [2.29, 6.86, 18.43], [0.0, 6.86, 18.43], [2.29, 4.57, 18.43], [0.0, 4.57, 20.71], [2.29, 6.86, 20.71], [2.29, 6.86, 23.0], [0.0, 6.86, 23.0], [2.29, 4.57, 23.0], [9.02, 4.7, 25.02], [2.29, 6.54, 25.47], [1.98, 6.0, 27.52], [8.64, 6.76, 27.41], [3.04, 3.93, 27.66], [4.57, 9.14, 7.24], [6.85, 2.29, 7.03], [6.86, 2.29, 9.28], [4.57, 2.27, 9.33], [6.85, 0.0, 9.33], [4.57, 9.14, 11.62], [6.86, 2.28, 11.57], [6.86, 2.29, 13.85], [4.57, 2.29, 13.85], [6.86, 0.0, 13.85], [4.57, 0.0, 16.14], [6.86, 2.29, 16.14], [6.86, 2.29, 18.43], [4.57, 2.29, 18.43], [6.86, 0.0, 18.43], [4.57, 0.0, 20.71], [6.86, 2.29, 20.71], [6.86, 2.29, 23.0], [4.57, 2.29, 23.0], [6.86, 0.0, 23.0], [4.72, 0.11, 25.02], [7.11, 2.5, 25.31], [7.25, 2.69, 27.53], [5.01, 2.19, 27.46], [7.02, 0.26, 27.06], [4.57, 4.57, 7.24], [6.85, 6.86, 7.03], [6.86, 6.86, 9.28], [4.57, 6.85, 9.33], [6.85, 4.57, 9.33], [4.57, 4.57, 11.62], [6.86, 6.86, 11.57], [6.86, 6.86, 13.85], [4.57, 6.86, 13.85], [6.86, 4.57, 13.85], [4.57, 4.57, 16.14], [6.86, 6.86, 16.14], [6.86, 6.86, 18.43], [4.57, 6.86, 18.43], [6.86, 4.57, 18.43], [4.57, 4.57, 20.71], [6.86, 6.86, 20.71], [6.86, 6.86, 23.0], [4.57, 6.86, 23.0], [6.86, 4.57, 23.0], [4.6, 4.46, 25.23], [6.57, 6.92, 25.27], [6.17, 7.4, 27.61], [3.94, 8.48, 27.57], [6.03, 5.07, 27.6], [5.14, 7.15, 48.89], [4.23, 8.98, 48.96], [6.97, 8.07, 48.96], [6.97, 8.07, 46.84], [4.23, 8.98, 46.85], [5.14, 7.15, 46.82], [6.06, 0.75, 46.81], [5.14, 7.15, 44.7], [4.23, 8.98, 44.7], [6.97, 8.07, 44.7], [6.97, 8.07, 42.58], [4.23, 8.98, 42.58], [5.15, 7.16, 42.58], [6.06, 0.75, 42.58], [5.15, 7.16, 40.46], [4.23, 8.98, 40.46], [6.97, 8.07, 40.46], [6.97, 8.07, 38.34], [4.23, 8.98, 38.34], [5.15, 7.16, 38.34], [6.06, 0.75, 38.34], [5.15, 7.16, 36.23], [4.23, 8.98, 36.23], [6.97, 8.07, 36.23], [6.97, 8.07, 34.15], [4.23, 8.99, 34.06], [5.14, 7.15, 34.11], [6.06, 0.75, 34.12], [5.14, 7.14, 32.02], [4.28, 8.99, 31.97], [6.94, 8.02, 32.1], [6.97, 8.09, 30.16], [4.21, 8.93, 29.45], [5.23, 7.13, 29.76], [5.98, 0.73, 29.84], [6.97, 3.5, 48.89], [6.05, 5.33, 48.96], [8.8, 4.41, 48.96], [8.8, 4.41, 46.84], [6.06, 5.32, 46.85], [6.97, 3.5, 46.82], [7.88, 6.24, 46.81], [6.97, 3.5, 44.7], [6.06, 5.32, 44.7], [8.8, 4.41, 44.7], [8.8, 4.41, 42.58], [6.06, 5.33, 42.58], [6.97, 3.5, 42.58], [7.89, 6.24, 42.58], [6.97, 3.5, 40.46], [6.06, 5.33, 40.46], [8.8, 4.41, 40.46], [8.8, 4.41, 38.34], [6.06, 5.33, 38.34], [6.97, 3.5, 38.34], [7.89, 6.24, 38.34], [6.97, 3.5, 36.23], [6.06, 5.33, 36.23], [8.8, 4.41, 36.23], [8.8, 4.41, 34.08], [6.06, 5.32, 34.1], [6.97, 3.51, 34.08], [7.88, 6.24, 34.14], [6.96, 3.53, 31.94], [6.06, 5.31, 31.9], [8.8, 4.42, 31.87], [8.85, 4.41, 29.41], [6.07, 5.24, 29.55], [7.01, 3.38, 29.66], [7.87, 6.15, 29.83], [1.48, 5.33, 48.89], [0.57, 7.16, 48.96], [3.31, 6.24, 48.96], [3.31, 6.24, 46.84], [0.57, 7.15, 46.85], [1.48, 5.32, 46.82], [2.4, 8.07, 46.81], [1.49, 5.33, 44.7], [0.57, 7.15, 44.7], [3.31, 6.24, 44.7], [3.32, 6.24, 42.58], [0.57, 7.16, 42.58], [1.49, 5.33, 42.58], [2.4, 8.07, 42.58], [1.49, 5.33, 40.46], [0.57, 7.16, 40.46], [3.32, 6.24, 40.46], [3.32, 6.24, 38.34], [0.57, 7.16, 38.34], [1.49, 5.33, 38.34], [2.4, 8.07, 38.34], [1.49, 5.33, 36.23], [0.57, 7.16, 36.23], [3.32, 6.24, 36.23], [3.31, 6.23, 34.12], [0.58, 7.14, 34.14], [1.49, 5.31, 34.09], [2.41, 8.07, 34.12], [1.41, 5.37, 31.94], [0.59, 7.11, 32.13], [3.33, 6.21, 31.94], [3.36, 6.3, 29.97], [0.3, 7.36, 29.1], [1.51, 5.51, 29.57], [2.54, 8.08, 30.1], [3.31, 1.67, 48.89], [2.4, 3.5, 48.96], [5.14, 2.58, 48.96], [5.14, 2.58, 46.84], [2.4, 3.5, 46.85], [3.31, 1.67, 46.82], [4.23, 4.41, 46.81], [3.31, 1.67, 44.7], [2.4, 3.5, 44.7], [5.14, 2.58, 44.7], [5.15, 2.58, 42.58], [2.4, 3.5, 42.58], [3.32, 1.67, 42.58], [4.23, 4.41, 42.58], [3.32, 1.67, 40.46], [2.4, 3.5, 40.46], [5.15, 2.58, 40.46], [5.15, 2.58, 38.34], [2.4, 3.5, 38.34], [3.32, 1.67, 38.34], [4.23, 4.41, 38.34], [3.32, 1.67, 36.23], [2.4, 3.5, 36.23], [5.15, 2.58, 36.23], [5.15, 2.58, 34.06], [2.4, 3.5, 34.06], [3.32, 1.68, 34.07], [4.23, 4.41, 34.07], [3.33, 1.68, 31.89], [2.39, 3.56, 31.79], [5.14, 2.59, 31.88], [5.09, 2.53, 29.43], [2.41, 3.57, 29.57], [3.22, 1.63, 29.64], [4.26, 4.41, 29.9], [8.8, 8.98, 48.89], [7.88, 1.67, 48.96], [1.48, 0.75, 48.96], [1.48, 0.75, 46.84], [7.88, 1.67, 46.85], [8.8, 8.98, 46.82], [0.57, 2.58, 46.81], [8.8, 8.98, 44.7], [7.89, 1.67, 44.7], [1.49, 0.75, 44.7], [1.49, 0.75, 42.58], [7.89, 1.67, 42.58], [8.8, 8.98, 42.58], [0.57, 2.58, 42.58], [8.8, 8.98, 40.46], [7.89, 1.67, 40.46], [1.49, 0.75, 40.46], [1.49, 0.75, 38.34], [7.89, 1.67, 38.34], [8.8, 8.98, 38.34], [0.57, 2.58, 38.34], [8.8, 8.98, 36.23], [7.89, 1.67, 36.23], [1.49, 0.75, 36.23], [1.5, 0.76, 34.1], [7.89, 1.67, 34.1], [8.81, 8.99, 34.13], [0.57, 2.59, 34.08], [8.9, 8.88, 32.07], [7.86, 1.71, 32.04], [1.53, 0.77, 31.98], [1.43, 0.59, 29.85], [7.92, 1.6, 30.06], [8.72, 8.96, 30.07], [0.6, 2.59, 29.88]], "largest_force_eV_per_A": 0.046}, "notes_on_the_results": {"warnings": ["In r²SCAN's narrower gaps the two crystals' bands overlap, so charge that passes between them may make the offsets too small.", "The joined cell has rearranged, moving an atom of F in CsHgF₃ by 1.7 Å, and another search could end elsewhere."]}, "run_times": ["structure search with the learned potential PET-MAD and D3 (275 atoms): 731 s on 16 vCPUs (AMD EPYC).", "r²SCAN+rVV10 potentials and edges of a bulk crystal in our DFT code, 2 runs (5 to 7 atoms): 5 to 17 s each on 16 vCPUs (AMD EPYC, Intel Xeon).", "HSE06 band edges of a bulk crystal in our DFT code, 2 runs (5 to 7 atoms): 4 to 5 s each on 16 vCPUs (AMD EPYC, Intel Xeon).", "r²SCAN+rVV10 relaxation of a slab in our DFT code, 7 runs (100 to 275 atoms): 55 to 1,451 s each on 16 vCPUs (AMD EPYC, Intel Xeon).", "r²SCAN+rVV10 single point of a slab in our DFT code, 7 runs (100 to 275 atoms): 24 to 1,075 s each on 16 vCPUs (AMD EPYC, Intel Xeon)."]}